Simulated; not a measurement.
{"series": "Adsorption of the hydrides of Si, P, S and Cl on α-cristobalite SiO₂(101) with 4.9 NH₂ per nm², beyond DFT", "what_changes": "the element", "about": "These values are gathered from the members' own records, and the series may have further members that aren't given here. A pair of members is compared in the methods that have both. The methods disagree on it if two put it in opposite orders, each by more than any stated margin, and it's otherwise too close to tell if one is within that margin. Signs are counted likewise. A percentage is null where the mean size is within the margin. Agreement between methods doesn't show that they're right.", "quantities": [{"quantity": "adsorption energy, in eV", "methods_and_checks": ["Plane-wave PAW DFT, with one adsorbate in a periodic slab's cell. A learned potential proposed the poses, r²SCAN+rVV10 relaxed the best, and the other functionals took its lowest structure, which they relaxed again on metals and left as it was elsewhere, so another form may be lower in them. Each value is for the lowest structure found in which the adsorbate stays whole, counted from the clean slab and the free adsorbate, and is negative for binding. A member that reacted in every start, or in effect in its lowest structure, is missing. Reactions weren't searched for and no barrier was calculated, so a member with no remark on a lower product may be only metastable too. Members can also differ in their cell, as each one's coverage shows, and unlike surfaces in their slab's thickness and in how fully they're ended. The methods beyond DFT are single points on r²SCAN+rVV10's structures. The RPA takes the whole slab and PBEsol's orbitals, and rSE adds renormalised single excitations. A CCSD(T)-corrected value is RPA+rSE's on the slab, or failing that r²SCAN+rVV10's, plus CCSD(T)'s difference from it on a capped cluster."], "members": [{"member": "SiH4", "note": "0.6 per nm²; no bond to the surface; counted from a metastable form of the clean slab; in r²SCAN+rVV10 its class is unchecked against measurements; in CCSD(T) its class is unchecked against measurements", "CCSD(T)-corrected": -0.2, "RPA+rSE": -0.21, "RPA": -0.14, "r²SCAN+rVV10": -0.23, "rev-vdW-DF2": -0.2, "RPBE-D3": -0.22, "HSE06-D3": -0.29, "ωB97M-V": -0.25}, {"member": "H2S", "note": "0.6 per nm²; hydrogen-bonded; counted from a metastable form of the clean slab; in r²SCAN+rVV10 its class is unchecked against measurements; in CCSD(T) its class is unchecked against measurements", "CCSD(T)-corrected": -0.4, "RPA+rSE": -0.41, "RPA": -0.32, "r²SCAN+rVV10": -0.46, "rev-vdW-DF2": -0.41, "RPBE-D3": -0.46, "HSE06-D3": -0.49, "ωB97M-V": -0.42}, {"member": "HCl", "note": "0.6 per nm²; hydrogen-bonded; counted from a metastable form of the clean slab; the search also met a lower product of a reaction, at -0.78 eV in r²SCAN+rVV10; in r²SCAN+rVV10 its class is unchecked against measurements; in CCSD(T) its class is unchecked against measurements", "CCSD(T)-corrected": -0.37, "RPA+rSE": -0.4, "RPA": -0.3, "r²SCAN+rVV10": -0.45, "rev-vdW-DF2": -0.41, "RPBE-D3": -0.42, "HSE06-D3": -0.44, "ωB97M-V": -0.41}], "agreement": {"margin": 0.05, "all methods": {"on_each_member's_sign": {"agree": 3, "disagree": 0}, "on_each_pair's_order": {"agree": 2, "disagree": 0, "too_close_to_tell": 1}}, "RPA+rSE against CCSD(T)-corrected": {"on_each_member's_sign": {"agree": 3, "disagree": 0}, "on_each_pair's_order": {"agree": 2, "disagree": 0, "too_close_to_tell": 1}, "mean_difference": -0.0167, "mean_absolute_difference_as_percent_of_the_mean_size": 5.2, "mean_absolute_difference_in_changes_between_members_as_percent_of_their_mean_size": 10.0}, "RPA against CCSD(T)-corrected": {"on_each_member's_sign": {"agree": 3, "disagree": 0}, "on_each_pair's_order": {"agree": 2, "disagree": 0, "too_close_to_tell": 1}, "mean_difference": 0.07, "mean_absolute_difference_as_percent_of_the_mean_size": 21.6, "mean_absolute_difference_in_changes_between_members_as_percent_of_their_mean_size": 10.0}, "r²SCAN+rVV10 against CCSD(T)-corrected": {"on_each_member's_sign": {"agree": 3, "disagree": 0}, "on_each_pair's_order": {"agree": 2, "disagree": 0, "too_close_to_tell": 1}, "mean_difference": -0.0567, "mean_absolute_difference_as_percent_of_the_mean_size": 17.5, "mean_absolute_difference_in_changes_between_members_as_percent_of_their_mean_size": 25.0}, "rev-vdW-DF2 against CCSD(T)-corrected": {"on_each_member's_sign": {"agree": 3, "disagree": 0}, "on_each_pair's_order": {"agree": 2, "disagree": 0, "too_close_to_tell": 1}, "mean_difference": -0.0167, "mean_absolute_difference_as_percent_of_the_mean_size": 5.2, "mean_absolute_difference_in_changes_between_members_as_percent_of_their_mean_size": 20.0}, "RPBE-D3 against CCSD(T)-corrected": {"on_each_member's_sign": {"agree": 3, "disagree": 0}, "on_each_pair's_order": {"agree": 2, "disagree": 0, "too_close_to_tell": 1}, "mean_difference": -0.0433, "mean_absolute_difference_as_percent_of_the_mean_size": 13.4, "mean_absolute_difference_in_changes_between_members_as_percent_of_their_mean_size": 20.0}, "HSE06-D3 against CCSD(T)-corrected": {"on_each_member's_sign": {"agree": 3, "disagree": 0}, "on_each_pair's_order": {"agree": 2, "disagree": 0, "too_close_to_tell": 1}, "mean_difference": -0.0833, "mean_absolute_difference_as_percent_of_the_mean_size": 25.8, "mean_absolute_difference_in_changes_between_members_as_percent_of_their_mean_size": 10.0}, "ωB97M-V against CCSD(T)-corrected": {"on_each_member's_sign": {"agree": 3, "disagree": 0}, "on_each_pair's_order": {"agree": 2, "disagree": 0, "too_close_to_tell": 1}, "mean_difference": -0.0367, "mean_absolute_difference_as_percent_of_the_mean_size": 11.3, "mean_absolute_difference_in_changes_between_members_as_percent_of_their_mean_size": 15.0}}}]}